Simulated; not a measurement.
{"formula": "Sc4CCl6", "space_group": "Pbam", "property": "plasma frequency and Fermi velocity", "method": {"name": "r²SCAN", "program": "The DFT code and BoltzTraP2 26.3.1", "known_error": "In our tests on 28 metals, its plasma frequencies missed the measured ones by 13% in the median and were mostly too high, most of all in the magnets Fe and FeSn, at 1.7 and 2.6 times the measured."}, "notes": ["BoltzTraP2 interpolated the bands from 216 irreducible k-points. The sums over the Fermi surface are at 300 K, without spin–orbit coupling. The plasma frequency is Drude's, unscreened. All electrons are taken to have one mean free path λ, which isn't calculated. Correlations that make electrons heavier are left out."], "caution": "Some of these results are doubtful; see the notes after them.", "structure": {"cell": {"a": 11.87, "b": 11.988, "c": 3.531}, "sites": [["Sc", "4g", 0.1309, 0.1367, 0], ["Sc", "4h", 0.0938, 0.9119, 0.5], ["C", "2a", 0, 0, 0], ["Cl", "4g", 0.213, 0.8005, 0], ["Cl", "4h", 0.0369, 0.2589, 0.5], ["Cl", "4h", 0.2409, 0.5503, 0.5]], "relaxed_in": "r²SCAN", "starting_structure": "a guess, made by putting other elements into another crystal's structure, and relaxing or resizing it with learned potentials"}, "values": {"plasma_frequency_eV": 1.89, "rms_fermi_velocity_1e5_m_per_s": 3.0, "resistivity_times_mean_free_path_1e-16_ohm_m2": 43.4, "lowest_plasma_frequency_eV": 0.77, "highest_plasma_frequency_eV": 3.09, "resistivity_times_mean_free_path_along_best_axis_1e-16_ohm_m2": 17.2, "resistivity_times_mean_free_path_along_worst_axis_1e-16_ohm_m2": 180}, "ground_state": {"method": "r²SCAN", "program": "dft", "energy_above_hull_meV_per_atom": 0, "magnetic_order": "none"}, "notes_on_the_results": {"notes": ["The plasma frequency is 3.09 eV along c, 0.77 along b and 0.77 along a, with a root mean square of 1.89. On their own k-mesh, these sums have 0.35 states per eV and atom at the Fermi level.", "The resistivity times λ is 17.2 × 10⁻¹⁶ Ω m² along c, 180 along b and 180 along a, with a harmonic mean of 43.4.", "Its free electrons move almost only along one direction. Such a metal often opens a gap by a Peierls distortion, which needs a larger cell or less symmetry than the relaxation allows."]}, "run_times": {"this_property": ["r²SCAN single point with band energies, 5 runs (22 atoms, 108 k-points): from 21 s (bands at 36 k-points) to 59 s (bands at 320 k-points) on 16 vCPUs (Intel Xeon), summing to 3.5 min.", "BoltzTraP2, band interpolation and Boltzmann transport, 3 runs (22 atoms, 4 bands): from 2 s (216 irreducible k-points) to 3 s (91 irreducible k-points) on 4 vCPUs (AMD EPYC), summing to 8 s.", "Together these used 57 vCPU-minutes."]}}